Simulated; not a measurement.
{"formula": "Y5As4S", "space_group": "I4/m", "property": "plasma frequency and Fermi velocity", "method": {"name": "r²SCAN", "program": "The DFT code and BoltzTraP2 26.3.1", "known_error": "In our tests on 28 metals, its plasma frequencies missed the measured ones by 13% in the median and were mostly too high, most of all in the magnets Fe and FeSn, at 1.7 and 2.6 times the measured."}, "notes": ["BoltzTraP2 interpolated the bands from 352 irreducible k-points. The sums over the Fermi surface are at 300 K, without spin–orbit coupling. The plasma frequency is Drude's, unscreened. All electrons are taken to have one mean free path λ, which isn't calculated. Correlations that make electrons heavier are left out."], "values": {"plasma_frequency_eV": 3.48, "rms_fermi_velocity_1e5_m_per_s": 7.78, "resistivity_times_mean_free_path_1e-16_ohm_m2": 31.9, "lowest_plasma_frequency_eV": 3.43, "highest_plasma_frequency_eV": 3.6, "resistivity_times_mean_free_path_along_best_axis_1e-16_ohm_m2": 29.8, "resistivity_times_mean_free_path_along_worst_axis_1e-16_ohm_m2": 33.0}, "structure": {"cell": {"a": 9.122, "c": 5.767}, "sites": [["Y", "2a", 0, 0, 0], ["Y", "8h", 0.1994, 0.3995, 0], ["As", "8h", 0.0996, 0.7013, 0], ["S", "2b", 0, 0, 0.5]], "relaxed_in": "r²SCAN", "starting_structure": "a guess, made by putting other elements into another crystal's structure, and relaxing or resizing it with learned potentials"}, "ground_state": {"method": "r²SCAN", "program": "dft", "energy_above_hull_meV_per_atom": 0, "magnetic_order": "none"}, "notes_on_the_results": {"notes": ["The plasma frequency is 3.43 eV in the ab plane and 3.60 along c, with a root mean square of 3.48. On their own k-mesh, these sums have 0.18 states per eV and atom at the Fermi level.", "The resistivity times λ is 33.0 × 10⁻¹⁶ Ω m² in the ab plane and 29.8 along c, with a harmonic mean of 31.9."]}, "run_times": {"this_property": ["r²SCAN single point with band energies (10 atoms, 180 k-points, bands at 50 k-points): 15 s on 4 vCPUs (AMD EPYC).", "r²SCAN single point with band energies, 4 runs (10 atoms, 180 k-points): from 11 s (bands at 125 k-points) to 18 s (bands at 320 k-points) on 16 vCPUs (AMD EPYC), summing to 61 s.", "BoltzTraP2, band interpolation and Boltzmann transport, 3 runs (10 atoms, 5 bands): from 5 s (50 irreducible k-points) to 6 s (352 irreducible k-points) on 4 vCPUs (Intel Xeon), summing to 16 s.", "Together these used 18 vCPU-minutes."]}}